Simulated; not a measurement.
{"formula": "ReOBr4", "space_group": "I4/m", "property": "magnetic ground state among collinear orders", "method": {"name": "r²SCAN+rVV10", "program": "dft", "known_error": "On oxides and halides that come out as metals without a U in our tests, it told rightly whether a magnet has a net moment or is an antiferromagnet in 25 of 44, and gave moments to 32 of 38 that have no magnetic order. Its competing phases and elements may have used any of our builds. Put on one zero, their energies agreed within 0.13 meV per atom in nine of ten, but about one magnetic run in fifty ended in another state."}, "notes": ["The moments are spins alone, and a site's is that within a sphere whose radius is about 0.4 of its atom's shortest bond. That holds only a third to three quarters of a 4d or 5d ion's spin.", "The values with spin–orbit coupling rest on a further run, with no atom moved and the spins started along c. All the others leave it out.", "The polarisation is averaged over about 0.1 eV.", "Without a U, r²SCAN+rVV10 can turn an insulating oxide or halide with moments into a metal.", "The magnetic orders were compared without spin–orbit coupling, which is strong on Re, and can change which is lowest.", "r²SCAN+rVV10 can give a metal moments that are too large, or that the real one lacks, and can choose the wrong order."], "caution": "Some of these results are doubtful; see the notes after them.", "values": {"magnetic_order": "ferromagnetic", "kind_of_order_is_decided_in_this_method": false, "net_moment_μB_per_formula_unit": 1.0, "magnetisation_T": 0.076, "site_moments_μB": {"Re": 0.38, "Br": 0.04}, "spin_polarisation_at_fermi_level_percent": 100, "whole_band_gap_of_the_insulating_spin_eV": 0.8, "with_spin_orbit": {"sizes_of_spin_moments_μB": {"Re": 0.35}, "net_spin_moment_μB_per_formula_unit": 0.94}, "without_it_on_the_same_k_points": {"sizes_of_spin_moments_μB": {"Re": 0.38}, "net_spin_moment_μB_per_formula_unit": 1.0}, "list_of_orders": [{"order": "parallel spins", "energy_meV_per_magnetic_atom": 0}, {"order": "spins opposed in all of the Re–Re pairs at 3.69 Å and half at 6.70 Å", "energy_meV_per_magnetic_atom": 1.5}, {"order": "spins opposed in none of the Re–Re pairs at 3.69 Å and all at 6.70 Å", "energy_meV_per_magnetic_atom": 2.8}, {"order": "spins opposed in none of the Re–Re pairs at 3.69 Å and half at 6.70 Å", "energy_meV_per_magnetic_atom": 3.0}]}, "structure": {"cell": {"a": 9.104, "c": 3.694}, "sites": [["Re", "2a", 0, 0, 0], ["O", "2b", 0, 0, 0.5], ["Br", "8h", 0.0689, 0.2613, 0]], "relaxed_in": "r²SCAN+rVV10", "starting_structure": "a guess, made by putting other elements into another crystal's structure, and relaxing or resizing it with learned potentials"}, "ground_state": {"method": "r²SCAN+rVV10", "program": "dft", "energy_above_hull_meV_per_atom": 0}, "notes_on_the_results": {"notes": ["By their coarse meshes of k-points, the list's energies can be several meV off.", "The magnetic order is undecided, since the lowest states are too close to rank with confidence. One of them has opposed spins and no net moment, and the values are for another. The pairs that O bridges at over 140° are Re–O–Re at 3.69 Å (180°).", "This is the lowest state found from nine collinear starts. The list's distances and energies, per Re, are from rougher runs with fewer k-points, on the structure relaxed from parallel spins. With the two compared states relaxed and with the full k-points, the best other state lies 1.2 meV per Re higher. The list leaves out the state without moments, which lies at +118.", "The Re ions lie on a symmetry axis and, by a rough count from the net moment, may have their d level partly filled. Uniform strains that split it led to no clearly lower state, but no run started from a Jahn–Teller distortion that alternates from ion to ion. So r²SCAN+rVV10 could have missed a gap that needs such a distortion, or an order of the orbitals or charges.", "It is a half-metal, with its gap in the minority spin."]}}